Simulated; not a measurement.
{"formula": "Y8S11", "space_group": "Cmcm", "property": "Bader charges", "method": {"name": "r²SCAN, with Bader's analysis of the density", "program": "our DFT code", "known_error": "In our tests on over 100 crystals, our DFT code's and VASP's mean charges of an element differed by 0.01 e in the median, and by about 0.3 e at most, in perchlorates, where our DFT code's match a calculation with all the electrons."}, "notes": ["Sites are numbered by element in the order of the structure's list, and are given only where an element's atoms differ by 0.05 e or more.", "A Bader charge is not an oxidation state: in a salt it's usually smaller, and in an alloy it also counts how the atoms share the space.", "Our own script averages the atoms' charges, and gives any maximum of the density on a bond between two like atoms of a non-metal or metalloid to those atoms.", "Electrons between the atoms, as in an electride, count as an atom's unless the density has a maximum there."], "structure": {"cell": {"a": 3.809, "b": 12.891, "c": 35.456}, "sites": [["Y", "4a", 0, 0, 0], ["Y", "4c", 0, 0.4897, 0.25], ["Y", "8f", 0, 0.0194, 0.6328], ["Y", "8f", 0, 0.2394, 0.1829], ["Y", "8f", 0, 0.2577, 0.558], ["S", "4c", 0, 0.1417, 0.25], ["S", "8f", 0, 0.0903, 0.0685], ["S", "8f", 0, 0.1155, 0.7033], ["S", "8f", 0, 0.3349, 0.1117], ["S", "8f", 0, 0.3534, 0.0162], ["S", "8f", 0, 0.3976, 0.663]], "relaxed_in": "r²SCAN", "starting_structure": "a guess, made by putting other elements into another crystal's structure, and relaxing or resizing it with learned potentials"}, "values": {"mean_charges_e": {"Y": 1.97, "S": -1.43}, "charges_of_unlike_sites_e": {"Y1": 1.95, "Y2": 2.02, "Y3": 1.95, "Y4": 1.93, "Y5": 2.0, "S1": -1.37, "S2": -1.38, "S3": -1.45, "S4": -1.44, "S5": -1.44, "S6": -1.47}, "mean_basin_volumes_Å3": {"Y": 14.8, "S": 28.8}}, "ground_state": {"method": "r²SCAN", "program": "our DFT code", "energy_above_hull_meV_per_atom": 4, "magnetic_order": "none"}, "notes_on_the_results": {"notes": ["The remaining notes are on the crystal's structure and ground state.", "The ground state's Fermi level lies about 1.3 eV above a gap of about 1.3 eV, with 4 electrons between them for every 38 atoms."]}, "run_times": {"this_property": ["Our DFT code, r²SCAN single point with Bader charges (38 atoms, 108 k-points): 42 s on 16 vCPUs (AMD EPYC)."]}}